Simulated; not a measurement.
{"formula": "AgTlAt2", "space_group": "I4/mcm", "property": "relaxed structure and formation energy", "method": {"name": "r²SCAN+rVV10", "program": "our DFT code", "known_error": "On compounds with a large volume per atom in our tests, it missed measured formation enthalpies by 0.06 eV per atom and volumes by 1.7% on average."}, "notes": ["A learned potential took the relaxation's first steps, and DFT finished it. No distortion of lower symmetry was looked for, except any that an order of spins or orbitals brings, so the crystal may be unstable against one.", "The values with spin–orbit coupling rest on a further run, with no atom moved. All the others leave it out. In our tests on six compounds, our DFT code and VASP differed by 0.01 eV per atom on average in the coupling's effect on the formation energy.", "The hull is built from a list of measured and predicted phases of these elements, in the same method. Most of those were relaxed by a learned potential and then loosely by DFT, which in a few left the potential's cell as it was.", "Nearly all the compounds of At from which the hull is built are copies of like elements' compounds, so a missing competing phase is likelier than usual.", "Spin–orbit coupling, left out unless a result names it, is strong in At. In our r²SCAN tests it raised four astatides' formation energies by 0.2 eV per At atom, lowered KAtF₄'s by as much, and narrowed the astatides' gaps by up to 0.9 eV.", "Astatine has no stable isotope, so this crystal is radioactive.", "Its two gaps alone don't show whether spin–orbit coupling has inverted the bands.", "The gap in r²SCAN+rVV10 is typically 20 to 30% too narrow, by our tests.", "With spin–orbit coupling a gap in r²SCAN+rVV10 is usually too narrow, unless the bands are inverted, so it needn't be nearer the real one than the gap without."], "structure": {"cell": {"a": 8.449, "c": 7.834}, "sites": [["Ag", "4b", 0, 0.5, 0.25], ["Tl", "4a", 0, 0, 0.25], ["At", "8h", 0.1846, 0.6846, 0]], "relaxed_in": "r²SCAN+rVV10", "before_relaxation": {"source": "a guess, made by putting other elements into another crystal's structure, with its cell estimated from like compounds, by learned potentials and a fit to DFT's volumes", "space_group": "I4/mcm", "cell": {"a": 8.627, "c": 8.039}, "sites": [["Ag", "4b", 0, 0.5, 0.25], ["Tl", "4a", 0, 0, 0.25], ["At", "8h", 0.1811, 0.6811, 0]]}}, "values": {"formation_energy_eV_per_atom": -0.37, "energy_above_hull_meV_per_atom": 6, "band_gap_eV": 1.4, "gap_is_direct": true, "least_direct_gap_eV": 1.4, "density_g_per_cm3": 8.7, "volume_Å3_per_atom": 34.95, "magnetic_order": "none", "formation_energy_with_spin_orbit_eV_per_atom": -0.254, "band_gap_with_spin_orbit_eV": 0.88, "least_direct_gap_with_spin_orbit_eV": 0.88, "dimensions_of_bonding": 3, "is_polar": false, "nearest_neighbours_Å": {"Ag–At": 2.95, "Tl–At": 3.66}, "neighbours": {"Ag": "4 At at 2.95 Å [AgAt₄ tetrahedron, angles 97 to 116°]", "Tl": "8 At at 3.66 Å", "At": "2 Ag at 2.95 Å (83° apart) and 4 Tl at 3.66 Å"}, "shortest_distances_of_other_pairs_Å": {"Ag–Ag": 3.92, "Tl–Tl": 3.92}, "lowest_mixture_of_other_formulas": [{"formula": "AgTl2At3", "space_group": "Pnnm", "share_of_atoms": 0.75, "formation_energy_eV_per_atom": -0.451, "structure_is_by_analogy": true}, {"formula": "AgAt", "space_group": "P6_3mc", "share_of_atoms": 0.25, "formation_energy_eV_per_atom": -0.152, "structure_is_by_analogy": true}], "energy_above_that_mixture_meV_per_atom": 6}, "notes_on_the_results": {"notes": ["The formation energy is relative to fcc Ag, hcp Tl and solid At₂ (a calculated form, as the solid has never been made).", "Another structure of this formula, one built by analogy with a form of TlAgI₂, in space group Pnma, lies 27 meV per atom above the crystal.", "The relaxed crystal is itself among the listed phases, one built by analogy with a form of TlAgI₂.", "No moments survive from a start with parallel spins.", "The band gap is direct, at the zone-boundary point k = (1, 0, 0). Here k is in the reciprocal axes of the conventional cell."]}, "run_times": {"relaxation_and_ground_state": ["The learned potential PET-MAD, first guess at the structure, which DFT may not use (8 atoms): 13 s on 4 vCPUs (Intel Xeon).", "Our DFT code, r²SCAN+rVV10 single point, 2 runs (8 atoms): 20 s (3×3×3 k-mesh) and 93 s (32 k-points, spin-polarised) on 4 vCPUs (Intel Xeon).", "Our DFT code, r²SCAN+rVV10 relaxation (8 atoms, 32 k-points, 20 steps): 5.2 min on 4 vCPUs (Intel Xeon).", "Our DFT code, r²SCAN+rVV10 relaxation (8 atoms, 192 k-points, 6 steps): 28 s on 16 vCPUs (AMD EPYC).", "Our DFT code, r²SCAN+rVV10 single point with band energies, 2 runs (8 atoms, 32 k-points): 22 s (bands at 3 k-points) and 50 s (bands at 36 k-points) on 4 vCPUs (Intel Xeon).", "Our DFT code, r²SCAN+rVV10+SOC single point with band energies, 2 runs (8 atoms, 3×3×3 k-mesh): 42 s (bands at 8 k-points) and 3.6 min (with a search for the band edges over many further k-points) on 16 vCPUs (Intel Xeon).", "Together these used 1.8 vCPU-hours."]}}